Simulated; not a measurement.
{"series": "On ScF₃(100) at its fivefold site, one Sc atom takes one N₂H₄ after another", "what_changes": "their number", "about": "These values are gathered from the members' own records, and the series may have further members that aren't given here. A pair of members is compared in the methods that have both. The methods disagree on it if two put it in opposite orders, each by more than any stated margin, and it's otherwise too close to tell if one is within that margin. Signs are counted likewise. A percentage is null where the mean size is within the margin. Agreement between methods doesn't show that they're right.", "quantities": [{"quantity": "the energy to take up the last ligand, in eV", "methods_and_checks": ["A model of a step in thermal atomic layer etching. Materials and reagents are varied systematically, so this pair needn't be a known or workable etch. Each value is the energy of its equation's right side less the left, so a large positive one is a very unfavourable step. What isn't in square brackets is a gas. Each gas is the one written molecule, though some would condense or form dimers, as those of Al and Ga do strongly. Plane-wave PAW DFT, with no zero-point terms. Learned potentials proposed the structures, r²SCAN+rVV10 converged them, and any other method is a single point on those. RPBE has no dispersion term, so can put a state that dispersion binds, as it does a large adsorbed molecule, far too high. This sort of step hasn't been checked against measurements on surfaces. With two or more ligands on the atom, one search alone can miss a far lower form. "], "members": [{"member": "1", "note": "[surface] + N₂H₄ → [Sc with 1 N₂H₄]. Its own record lists a doubt.", "r²SCAN+rVV10": -2.07, "HSE06-D3(BJ)": -1.94, "rev-vdW-DF2": -1.87, "RPBE": -1.1, "ωB97M-V": -2.04}, {"member": "2", "note": "[Sc with 1 N₂H₄] + N₂H₄ → [Sc with 2 N₂H₄]. With 2 N₂H₄, 1 of the surface's own F has gone to a new site, and that state's energy includes this, on which the methods can differ much. By a learned potential, the surface with 2 N₂H₄ on its Sc atom is metastable by about 0.7 eV. Its own record lists a doubt.", "r²SCAN+rVV10": -1.34, "HSE06-D3(BJ)": -1.08, "rev-vdW-DF2": -1.06, "RPBE": -0.04, "ωB97M-V": -1.29}], "agreement": {"margin": 0.03, "all methods but RPBE": {"on_each_member's_sign": {"agree": 2, "disagree": 0}, "on_each_pair's_order": {"agree": 1, "disagree": 0}}, "all methods": {"on_each_member's_sign": {"agree": 2, "disagree": 0}, "on_each_pair's_order": {"agree": 1, "disagree": 0}}, "HSE06-D3(BJ) against r²SCAN+rVV10": {"on_each_member's_sign": {"agree": 2, "disagree": 0}, "on_each_pair's_order": {"agree": 1, "disagree": 0}, "mean_difference": 0.195, "mean_absolute_difference_as_percent_of_the_mean_size": 11.4, "mean_absolute_difference_in_changes_between_members_as_percent_of_their_mean_size": 17.8}, "rev-vdW-DF2 against r²SCAN+rVV10": {"on_each_member's_sign": {"agree": 2, "disagree": 0}, "on_each_pair's_order": {"agree": 1, "disagree": 0}, "mean_difference": 0.24, "mean_absolute_difference_as_percent_of_the_mean_size": 14.1, "mean_absolute_difference_in_changes_between_members_as_percent_of_their_mean_size": 11.0}, "ωB97M-V against r²SCAN+rVV10": {"on_each_member's_sign": {"agree": 2, "disagree": 0}, "on_each_pair's_order": {"agree": 1, "disagree": 0}, "mean_difference": 0.04, "mean_absolute_difference_as_percent_of_the_mean_size": 2.3, "mean_absolute_difference_in_changes_between_members_as_percent_of_their_mean_size": 2.7}, "RPBE against r²SCAN+rVV10": {"on_each_member's_sign": {"agree": 2, "disagree": 0}, "on_each_pair's_order": {"agree": 1, "disagree": 0}, "mean_difference": 1.13, "mean_absolute_difference_as_percent_of_the_mean_size": 66.6, "mean_absolute_difference_in_changes_between_members_as_percent_of_their_mean_size": 45.2}}}, {"quantity": "the energy for the atom to leave with its ligands, in eV", "methods_and_checks": ["A model of a step in thermal atomic layer etching. Materials and reagents are varied systematically, so this pair needn't be a known or workable etch. Each value is the energy of its equation's right side less the left, so a large positive one is a very unfavourable step. What isn't in square brackets is a gas. Each gas is the one written molecule, though some would condense or form dimers, as those of Al and Ga do strongly. Plane-wave PAW DFT, with no zero-point terms. Learned potentials proposed the structures, r²SCAN+rVV10 converged them, and any other method is a single point on those. RPBE has no dispersion term, so can put a state that dispersion binds, as it does a large adsorbed molecule, far too high. This sort of step hasn't been checked against measurements on surfaces. With two or more ligands on the atom, one search alone can miss a far lower form. "], "members": [{"member": "1", "note": "[Sc with 1 N₂H₄] → [vacancy] + ScF₃(N₂H₄). In r²SCAN+rVV10 the vacancy can heal by 0.5 eV. Its own record lists a doubt.", "r²SCAN+rVV10": 5.56, "HSE06-D3(BJ)": 5.98, "rev-vdW-DF2": 5.2, "RPBE": 4.48, "ωB97M-V": 5.62}, {"member": "2", "note": "[Sc with 2 N₂H₄] → [vacancy] + ScF₃(N₂H₄)₂. With 2 N₂H₄, 1 of the surface's own F has gone to a new site, and that state's energy includes this, on which the methods can differ much. By a learned potential, the surface with 2 N₂H₄ on its Sc atom is metastable by about 0.7 eV. In r²SCAN+rVV10 the vacancy can heal by 0.5 eV. Its own record lists a doubt.", "r²SCAN+rVV10": 5.71, "HSE06-D3(BJ)": 5.94, "rev-vdW-DF2": 5.21, "RPBE": 3.76, "ωB97M-V": 5.75}], "agreement": {"margin": 0.03, "all methods but RPBE": {"on_each_member's_sign": {"agree": 2, "disagree": 0}, "on_each_pair's_order": {"agree": 0, "disagree": 1}}, "all methods": {"on_each_member's_sign": {"agree": 2, "disagree": 0}, "on_each_pair's_order": {"agree": 0, "disagree": 1}}, "HSE06-D3(BJ) against r²SCAN+rVV10": {"on_each_member's_sign": {"agree": 2, "disagree": 0}, "on_each_pair's_order": {"agree": 0, "disagree": 1}, "mean_difference": 0.325, "mean_absolute_difference_as_percent_of_the_mean_size": 5.8, "mean_absolute_difference_in_changes_between_members_as_percent_of_their_mean_size": 126.7}, "rev-vdW-DF2 against r²SCAN+rVV10": {"on_each_member's_sign": {"agree": 2, "disagree": 0}, "on_each_pair's_order": {"agree": 0, "disagree": 0, "too_close_to_tell": 1}, "mean_difference": -0.43, "mean_absolute_difference_as_percent_of_the_mean_size": 7.6, "mean_absolute_difference_in_changes_between_members_as_percent_of_their_mean_size": 93.3}, "ωB97M-V against r²SCAN+rVV10": {"on_each_member's_sign": {"agree": 2, "disagree": 0}, "on_each_pair's_order": {"agree": 1, "disagree": 0}, "mean_difference": 0.05, "mean_absolute_difference_as_percent_of_the_mean_size": 0.9, "mean_absolute_difference_in_changes_between_members_as_percent_of_their_mean_size": 13.3}, "RPBE against r²SCAN+rVV10": {"on_each_member's_sign": {"agree": 2, "disagree": 0}, "on_each_pair's_order": {"agree": 0, "disagree": 1}, "mean_difference": -1.51, "mean_absolute_difference_as_percent_of_the_mean_size": 26.9, "mean_absolute_difference_in_changes_between_members_as_percent_of_their_mean_size": 580.0}}}, {"quantity": "the energy of the whole removal from this site, in eV", "methods_and_checks": ["A model of a step in thermal atomic layer etching. Materials and reagents are varied systematically, so this pair needn't be a known or workable etch. Each value is the energy of its equation's right side less the left, so a large positive one is a very unfavourable step. What isn't in square brackets is a gas. Each gas is the one written molecule, though some would condense or form dimers, as those of Al and Ga do strongly. Plane-wave PAW DFT, with no zero-point terms. Learned potentials proposed the structures, r²SCAN+rVV10 converged them, and any other method is a single point on those. RPBE has no dispersion term, so can put a state that dispersion binds, as it does a large adsorbed molecule, far too high. This sort of step hasn't been checked against measurements on surfaces. With two or more ligands on the atom, one search alone can miss a far lower form. "], "members": [{"member": "1", "note": "[surface] + N₂H₄ → [vacancy] + ScF₃(N₂H₄). In r²SCAN+rVV10 the vacancy can heal by 0.5 eV. Its own record lists a doubt.", "r²SCAN+rVV10": 3.49, "HSE06-D3(BJ)": 4.03, "rev-vdW-DF2": 3.33, "RPBE": 3.39, "ωB97M-V": 3.58}, {"member": "2", "note": "[surface] + 2 N₂H₄ → [vacancy] + ScF₃(N₂H₄)₂. In r²SCAN+rVV10 the vacancy can heal by 0.5 eV. Its own record lists a doubt.", "r²SCAN+rVV10": 2.3, "HSE06-D3(BJ)": 2.92, "rev-vdW-DF2": 2.27, "RPBE": 2.61, "ωB97M-V": 2.42}], "agreement": {"margin": 0.03, "all methods but RPBE": {"on_each_member's_sign": {"agree": 2, "disagree": 0}, "on_each_pair's_order": {"agree": 1, "disagree": 0}}, "all methods": {"on_each_member's_sign": {"agree": 2, "disagree": 0}, "on_each_pair's_order": {"agree": 1, "disagree": 0}}, "HSE06-D3(BJ) against r²SCAN+rVV10": {"on_each_member's_sign": {"agree": 2, "disagree": 0}, "on_each_pair's_order": {"agree": 1, "disagree": 0}, "mean_difference": 0.58, "mean_absolute_difference_as_percent_of_the_mean_size": 20.0, "mean_absolute_difference_in_changes_between_members_as_percent_of_their_mean_size": 6.7}, "rev-vdW-DF2 against r²SCAN+rVV10": {"on_each_member's_sign": {"agree": 2, "disagree": 0}, "on_each_pair's_order": {"agree": 1, "disagree": 0}, "mean_difference": -0.095, "mean_absolute_difference_as_percent_of_the_mean_size": 3.3, "mean_absolute_difference_in_changes_between_members_as_percent_of_their_mean_size": 10.9}, "ωB97M-V against r²SCAN+rVV10": {"on_each_member's_sign": {"agree": 2, "disagree": 0}, "on_each_pair's_order": {"agree": 1, "disagree": 0}, "mean_difference": 0.105, "mean_absolute_difference_as_percent_of_the_mean_size": 3.6, "mean_absolute_difference_in_changes_between_members_as_percent_of_their_mean_size": 2.5}, "RPBE against r²SCAN+rVV10": {"on_each_member's_sign": {"agree": 2, "disagree": 0}, "on_each_pair's_order": {"agree": 1, "disagree": 0}, "mean_difference": 0.105, "mean_absolute_difference_as_percent_of_the_mean_size": 7.1, "mean_absolute_difference_in_changes_between_members_as_percent_of_their_mean_size": 34.5}}}, {"quantity": "the energy of the whole removal from the bulk crystal, in eV", "methods_and_checks": ["A model of a step in thermal atomic layer etching. Materials and reagents are varied systematically, so this pair needn't be a known or workable etch. Each value is the energy of its equation's right side less the left, so a large positive one is a very unfavourable step. What isn't in square brackets is a gas. Each gas is the one written molecule, though some would condense or form dimers, as those of Al and Ga do strongly. Plane-wave PAW DFT, with no zero-point terms. Learned potentials proposed the structures, r²SCAN+rVV10 converged them, and any other method is a single point on those. RPBE has no dispersion term, so can put a state that dispersion binds, as it does a large adsorbed molecule, far too high. This sort of step hasn't been checked against measurements on surfaces. With two or more ligands on the atom, one search alone can miss a far lower form. "], "members": [{"member": "1", "note": "[Sc's share of the crystal] + N₂H₄ → ScF₃(N₂H₄). Its own record lists a doubt.", "r²SCAN+rVV10": 2.21, "HSE06-D3(BJ)": 2.2, "rev-vdW-DF2": 1.82, "RPBE": 1.3, "ωB97M-V": 2.27}, {"member": "2", "note": "[Sc's share of the crystal] + 2 N₂H₄ → ScF₃(N₂H₄)₂. Its own record lists a doubt.", "r²SCAN+rVV10": 1.02, "HSE06-D3(BJ)": 1.09, "rev-vdW-DF2": 0.76, "RPBE": 0.52, "ωB97M-V": 1.11}], "agreement": {"margin": 0.03, "all methods but RPBE": {"on_each_member's_sign": {"agree": 2, "disagree": 0}, "on_each_pair's_order": {"agree": 1, "disagree": 0}}, "all methods": {"on_each_member's_sign": {"agree": 2, "disagree": 0}, "on_each_pair's_order": {"agree": 1, "disagree": 0}}, "HSE06-D3(BJ) against r²SCAN+rVV10": {"on_each_member's_sign": {"agree": 2, "disagree": 0}, "on_each_pair's_order": {"agree": 1, "disagree": 0}, "mean_difference": 0.03, "mean_absolute_difference_as_percent_of_the_mean_size": 2.5, "mean_absolute_difference_in_changes_between_members_as_percent_of_their_mean_size": 6.7}, "rev-vdW-DF2 against r²SCAN+rVV10": {"on_each_member's_sign": {"agree": 2, "disagree": 0}, "on_each_pair's_order": {"agree": 1, "disagree": 0}, "mean_difference": -0.325, "mean_absolute_difference_as_percent_of_the_mean_size": 20.1, "mean_absolute_difference_in_changes_between_members_as_percent_of_their_mean_size": 10.9}, "ωB97M-V against r²SCAN+rVV10": {"on_each_member's_sign": {"agree": 2, "disagree": 0}, "on_each_pair's_order": {"agree": 1, "disagree": 0}, "mean_difference": 0.075, "mean_absolute_difference_as_percent_of_the_mean_size": 4.6, "mean_absolute_difference_in_changes_between_members_as_percent_of_their_mean_size": 2.5}, "RPBE against r²SCAN+rVV10": {"on_each_member's_sign": {"agree": 2, "disagree": 0}, "on_each_pair's_order": {"agree": 1, "disagree": 0}, "mean_difference": -0.705, "mean_absolute_difference_as_percent_of_the_mean_size": 43.7, "mean_absolute_difference_in_changes_between_members_as_percent_of_their_mean_size": 34.5}}}]}